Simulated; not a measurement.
{"formula": "Fr4TlF5", "space_group": "I4", "property": "effective masses", "method": {"name": "r²SCAN without spin–orbit coupling or phonons, as the bare bands' conductivity masses, averaged over each edge's carriers at 300 K", "program": "The DFT code and BoltzTraP2 26.3.1"}, "notes": ["A carrier's mass is the harmonic mean over directions.", "The distance to the next band is the least at one k-point, among the states within 0.1 eV of the edge.", "Spin–orbit coupling on its heavy atoms can change the masses markedly.", "Coordinates of k are in the reciprocal axes of the conventional cell.", "The remaining notes are on the crystal's structure and ground state.", "Nearly all the compounds of Fr from which the hull is built are copies of like elements' compounds, so a missing competing phase is likelier than usual.", "Without spin–orbit coupling, the gap in r²SCAN of a halide of Tl or Pb is typically about 10% too narrow.", "With spin–orbit coupling a gap in r²SCAN is usually too narrow, so it needn't be nearer the real one than the gap without."], "caution": "Some of these results are doubtful; see the notes after them.", "structure": {"cell": {"a": 9.475, "c": 6.174}, "sites": [["Fr", "8c", 0.0995, 0.2964, 0], ["Tl", "2a", 0, 0, 0.5155], ["F", "2a", 0, 0, 0.1322], ["F", "8c", 0.0925, 0.2843, 0.4976]], "relaxed_in": "r²SCAN", "starting_structure": "a guess, made by putting other elements into another crystal's structure, with its cell estimated from like compounds, by learned potentials and a fit to DFT's volumes"}, "values": {"electron_mass_mₑ": 1.4, "electron_masses_by_direction_mₑ": {"in the ab plane": 1.5, "along c": 1.4}, "electron_density_of_states_mass_mₑ": 2.7, "effective_density_of_conduction_states_at_300_K_per_cm3": 1.1e+20, "conduction_bottom_at": "zone-boundary point k = (0.5, 0.5, 0)", "distance_to_the_next_conduction_band_eV": 0.48, "hole_mass_mₑ": 3.7, "hole_masses_by_direction_mₑ": {"in the ab plane": 22, "along c": 1.4}, "hole_density_of_states_mass_mₑ": 7.3, "effective_density_of_valence_states_at_300_K_per_cm3": 4.9e+20, "valence_top_at": "zone-boundary point k = (0.5, 0.5, 0.5)", "distance_to_the_next_valence_band_eV": 0.99}, "ground_state": {"method": "r²SCAN", "program": "dft", "energy_above_hull_meV_per_atom": 13, "magnetic_order": "none"}, "notes_on_the_results": {"on_the_method": {"known_error": "We have no test on bands as narrow as its holes', whose masses depend strongly on the functional, and whose real carriers often hop as small polarons, while in our tests the electrons' masses of 12 semiconductors were 8% off HSE06's."}}, "run_times": {"this_property": ["r²SCAN single point with band energies (10 atoms, 32 k-points, bands at 31 k-points): 33 s on 4 vCPUs (Intel Xeon).", "r²SCAN single point with band energies, 4 runs (10 atoms, 32 k-points): from 34 s (bands at 210 k-points) to 63 s (bands at 320 k-points) on 16 vCPUs (Intel Xeon), summing to 3.3 min.", "BoltzTraP2, band interpolation and Boltzmann transport (10 atoms, 3 bands, 467 irreducible k-points): 2 s on 4 vCPUs (AMD EPYC).", "Together these used 55 vCPU-minutes."]}}